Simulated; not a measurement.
{"series": "Selective deposition: Ru(EtCp)₂ [bis(ethylcyclopentadienyl)ruthenium] on a layer of each inhibitor on bare W(110)", "what_changes": "the inhibitor", "about": "These values are gathered from the members' own records, and the series may have further members that aren't given here. A pair of members is compared in the methods that have both. The methods disagree on it if two put it in opposite orders, each by more than any stated margin, and it's otherwise too close to tell if one is within that margin. Signs are counted likewise. A percentage is null where the mean size is within the margin. Agreement between methods doesn't show that they're right.", "quantities": [{"quantity": "the whole precursor's adsorption energy on the full layer, in eV", "methods_and_checks": ["Plane-wave PAW DFT on slabs in the DFT code. Learned potentials proposed the structures, r²SCAN+rVV10 converged them, and any other method is a single point on those. Energies have no zero-point terms. Each member has the fastest of its searched reactions, by transition-state theory at 250 °C and 10 Pa, so the sort can change along the series. A product can fall back until its by-product leaves, or until a further step uses it up, which is assumed to take a second. An H atom that splits off an arriving molecule on a metal is assumed not to return. The layer is one packing in a small periodic cell, on an ideal slab, and a missing molecule repeats in every cell. A real layer has a range of gaps, and boundaries and dirt, and can spread aside to make room. A co-reactant can also change it, as by hydrolysing a silane's remaining ligands. So these numbers don't say whether a real film grows. No barrier in a layer has been checked against a measurement. Forty cases on layers were searched again, from another seed and with twice the effort. In r²SCAN+rVV10, 76 bound states moved by 0.06 eV on average (5% of the binding), and three were lower by 0.2 to 0.9 eV. 126 reactions' tops moved by 0.15 eV (13% of their mean distance from the gas's level): 12 were lower by 0.2 to 1.3 eV, and 14 higher by 0.2 to 1.0. So the fastest rate at 250 °C moved over a hundredfold on 17 of 75 faces. Both searches share their potentials and their rules for sites, and can miss the same path. These are calculated steps on ideal slabs, and no forecast of whether or where a film grows, even where the methods agree. A rule that we built on such steps called 22 of 50 published cases of selective deposition rightly (44%), where always saying “no selectivity” gets 25."], "members": [{"member": "AcOH [acetic acid]", "r²SCAN+rVV10": -0.6, "rev-vdW-DF2": -0.51, "optB88-vdW": -0.74}, {"member": "EtOH [ethanol]", "r²SCAN+rVV10": -0.65, "rev-vdW-DF2": -0.57, "optB88-vdW": -0.83}, {"member": "Hacac [acetylacetone (enol)]", "r²SCAN+rVV10": -0.79, "rev-vdW-DF2": -0.67, "optB88-vdW": -0.96}, {"member": "Si(nPr)(OMe)₃ [trimethoxy(propyl)silane]", "r²SCAN+rVV10": -1.03, "rev-vdW-DF2": -0.92, "optB88-vdW": -1.3}, {"member": "SiMe₂(NMe₂)₂ [bis(dimethylamino)dimethylsilane]", "r²SCAN+rVV10": -0.77, "rev-vdW-DF2": -0.63, "optB88-vdW": -0.9}, {"member": "SiMe₃(NMe₂) [(dimethylamino)trimethylsilane]", "r²SCAN+rVV10": -0.65, "rev-vdW-DF2": -0.58, "optB88-vdW": -0.87}, {"member": "butanal", "r²SCAN+rVV10": -0.68, "rev-vdW-DF2": -0.57, "optB88-vdW": -0.88}, {"member": "hexyne [3-hexyne]", "r²SCAN+rVV10": -0.75, "rev-vdW-DF2": -0.67, "optB88-vdW": -0.96}, {"member": "pyridine", "r²SCAN+rVV10": -0.77, "rev-vdW-DF2": -0.65, "optB88-vdW": -0.89}]}, {"quantity": "the energy of the fastest reaction's top on the full layer, from the reactants, in eV", "methods_and_checks": ["Plane-wave PAW DFT on slabs in the DFT code. Learned potentials proposed the structures, r²SCAN+rVV10 converged them, and any other method is a single point on those. Energies have no zero-point terms. Each member has the fastest of its searched reactions, by transition-state theory at 250 °C and 10 Pa, so the sort can change along the series. A product can fall back until its by-product leaves, or until a further step uses it up, which is assumed to take a second. An H atom that splits off an arriving molecule on a metal is assumed not to return. The layer is one packing in a small periodic cell, on an ideal slab, and a missing molecule repeats in every cell. A real layer has a range of gaps, and boundaries and dirt, and can spread aside to make room. A co-reactant can also change it, as by hydrolysing a silane's remaining ligands. So these numbers don't say whether a real film grows. No barrier in a layer has been checked against a measurement. Forty cases on layers were searched again, from another seed and with twice the effort. In r²SCAN+rVV10, 76 bound states moved by 0.06 eV on average (5% of the binding), and three were lower by 0.2 to 0.9 eV. 126 reactions' tops moved by 0.15 eV (13% of their mean distance from the gas's level): 12 were lower by 0.2 to 1.3 eV, and 14 higher by 0.2 to 1.0. So the fastest rate at 250 °C moved over a hundredfold on 17 of 75 faces. Both searches share their potentials and their rules for sites, and can miss the same path. These are calculated steps on ideal slabs, and no forecast of whether or where a film grows, even where the methods agree. A rule that we built on such steps called 22 of 50 published cases of selective deposition rightly (44%), where always saying “no selectivity” gets 25."], "members": [{"member": "AcOH [acetic acid]", "note": "Ru(EtCp)₂ → C₁₄H₁₇Ru* + H*, by C–H scission. Its top is a constrained structure, and no saddle. Somewhere on its path inhibitors have moved across the face, with no barrier calculated for that.", "r²SCAN+rVV10": 3.13, "rev-vdW-DF2": 3.38, "optB88-vdW": 3.17}, {"member": "EtOH [ethanol]", "note": "Ru(EtCp)₂ → C₁₄H₁₇Ru* + H*, by C–H scission.", "r²SCAN+rVV10": 1.59, "rev-vdW-DF2": 1.77, "optB88-vdW": 1.54}, {"member": "Hacac [acetylacetone (enol)]", "note": "Ru(EtCp)₂ → C₁₄H₁₇Ru* + H*, by C–H scission.", "r²SCAN+rVV10": 1.23, "rev-vdW-DF2": 1.37, "optB88-vdW": 1.21}, {"member": "Si(nPr)(OMe)₃ [trimethoxy(propyl)silane]", "note": "Ru(EtCp)₂ → C₁₄H₁₇Ru* + H*, by C–H scission. Somewhere on its path inhibitors have moved across the face, with no barrier calculated for that.", "r²SCAN+rVV10": 0.38, "rev-vdW-DF2": 0.55, "optB88-vdW": 0.28}, {"member": "SiMe₂(NMe₂)₂ [bis(dimethylamino)dimethylsilane]", "note": "Ru(EtCp)₂ → C₁₄H₁₇Ru* + H*, by C–H scission. Somewhere on its path inhibitors have moved across the face, with no barrier calculated for that.", "r²SCAN+rVV10": 0.65, "rev-vdW-DF2": 0.9, "optB88-vdW": 0.71}, {"member": "SiMe₃(NMe₂) [(dimethylamino)trimethylsilane]", "note": "Ru(EtCp)₂ → C₁₄H₁₇Ru* + H*, by C–H scission. Somewhere on its path inhibitors have moved across the face, with no barrier calculated for that.", "r²SCAN+rVV10": 0.89, "rev-vdW-DF2": 1.06, "optB88-vdW": 0.86}, {"member": "butanal", "note": "Ru(EtCp)₂ → C₁₄H₁₇Ru* + H*, by C–H scission.", "r²SCAN+rVV10": 1.51, "rev-vdW-DF2": 1.69, "optB88-vdW": 1.53}, {"member": "hexyne [3-hexyne]", "note": "Ru(EtCp)₂ → C₁₄H₁₇Ru* + H*, by C–H scission.", "r²SCAN+rVV10": 1.23, "rev-vdW-DF2": 1.42, "optB88-vdW": 1.28}, {"member": "pyridine", "note": "Ru(EtCp)₂ → C₁₄H₁₇Ru* + H*, by C–H scission. Somewhere on its path inhibitors have moved across the face, with no barrier calculated for that.", "r²SCAN+rVV10": 1.47, "rev-vdW-DF2": 1.62, "optB88-vdW": 1.4}]}, {"quantity": "the whole precursor's adsorption energy on the layer with one molecule missing, in eV", "methods_and_checks": ["Plane-wave PAW DFT on slabs in the DFT code. Learned potentials proposed the structures, r²SCAN+rVV10 converged them, and any other method is a single point on those. Energies have no zero-point terms. Each member has the fastest of its searched reactions, by transition-state theory at 250 °C and 10 Pa, so the sort can change along the series. A product can fall back until its by-product leaves, or until a further step uses it up, which is assumed to take a second. An H atom that splits off an arriving molecule on a metal is assumed not to return. The layer is one packing in a small periodic cell, on an ideal slab, and a missing molecule repeats in every cell. A real layer has a range of gaps, and boundaries and dirt, and can spread aside to make room. A co-reactant can also change it, as by hydrolysing a silane's remaining ligands. So these numbers don't say whether a real film grows. No barrier in a layer has been checked against a measurement. Forty cases on layers were searched again, from another seed and with twice the effort. In r²SCAN+rVV10, 76 bound states moved by 0.06 eV on average (5% of the binding), and three were lower by 0.2 to 0.9 eV. 126 reactions' tops moved by 0.15 eV (13% of their mean distance from the gas's level): 12 were lower by 0.2 to 1.3 eV, and 14 higher by 0.2 to 1.0. So the fastest rate at 250 °C moved over a hundredfold on 17 of 75 faces. Both searches share their potentials and their rules for sites, and can miss the same path. These are calculated steps on ideal slabs, and no forecast of whether or where a film grows, even where the methods agree. A rule that we built on such steps called 22 of 50 published cases of selective deposition rightly (44%), where always saying “no selectivity” gets 25."], "members": [{"member": "AcOH [acetic acid]", "r²SCAN+rVV10": -0.46, "rev-vdW-DF2": -0.36, "optB88-vdW": -0.54}, {"member": "EtOH [ethanol]", "r²SCAN+rVV10": -0.61, "rev-vdW-DF2": -0.5, "optB88-vdW": -0.75}, {"member": "Hacac [acetylacetone (enol)]", "r²SCAN+rVV10": -1.58, "rev-vdW-DF2": -1.23, "optB88-vdW": -1.36}, {"member": "Si(nPr)(OMe)₃ [trimethoxy(propyl)silane]", "r²SCAN+rVV10": -1.87, "rev-vdW-DF2": -1.54, "optB88-vdW": -1.68}, {"member": "SiMe₂(NMe₂)₂ [bis(dimethylamino)dimethylsilane]", "r²SCAN+rVV10": -3.27, "rev-vdW-DF2": -2.83, "optB88-vdW": -2.76}, {"member": "SiMe₃(NMe₂) [(dimethylamino)trimethylsilane]", "r²SCAN+rVV10": -1.39, "rev-vdW-DF2": -1.16, "optB88-vdW": -1.3}, {"member": "butanal", "r²SCAN+rVV10": -0.98, "rev-vdW-DF2": -0.82, "optB88-vdW": -1.1}, {"member": "hexyne [3-hexyne]", "r²SCAN+rVV10": -0.89, "rev-vdW-DF2": -0.77, "optB88-vdW": -1.07}, {"member": "pyridine", "r²SCAN+rVV10": -0.92, "rev-vdW-DF2": -0.8, "optB88-vdW": -1.1}]}, {"quantity": "the energy of the fastest reaction's top on the layer with one molecule missing, from the reactants, in eV", "methods_and_checks": ["Plane-wave PAW DFT on slabs in the DFT code. Learned potentials proposed the structures, r²SCAN+rVV10 converged them, and any other method is a single point on those. Energies have no zero-point terms. Each member has the fastest of its searched reactions, by transition-state theory at 250 °C and 10 Pa, so the sort can change along the series. A product can fall back until its by-product leaves, or until a further step uses it up, which is assumed to take a second. An H atom that splits off an arriving molecule on a metal is assumed not to return. The layer is one packing in a small periodic cell, on an ideal slab, and a missing molecule repeats in every cell. A real layer has a range of gaps, and boundaries and dirt, and can spread aside to make room. A co-reactant can also change it, as by hydrolysing a silane's remaining ligands. So these numbers don't say whether a real film grows. No barrier in a layer has been checked against a measurement. Forty cases on layers were searched again, from another seed and with twice the effort. In r²SCAN+rVV10, 76 bound states moved by 0.06 eV on average (5% of the binding), and three were lower by 0.2 to 0.9 eV. 126 reactions' tops moved by 0.15 eV (13% of their mean distance from the gas's level): 12 were lower by 0.2 to 1.3 eV, and 14 higher by 0.2 to 1.0. So the fastest rate at 250 °C moved over a hundredfold on 17 of 75 faces. Both searches share their potentials and their rules for sites, and can miss the same path. These are calculated steps on ideal slabs, and no forecast of whether or where a film grows, even where the methods agree. A rule that we built on such steps called 22 of 50 published cases of selective deposition rightly (44%), where always saying “no selectivity” gets 25."], "members": [{"member": "AcOH [acetic acid]", "note": "Ru(EtCp)₂ → C₁₄H₁₇Ru* + H*, by C–H scission.", "r²SCAN+rVV10": 1.27, "rev-vdW-DF2": 1.58, "optB88-vdW": 1.39}, {"member": "EtOH [ethanol]", "note": "Ru(EtCp)₂ → C₁₄H₁₇Ru* + H*, by C–H scission.", "r²SCAN+rVV10": 0.93, "rev-vdW-DF2": 1.12, "optB88-vdW": 0.95}, {"member": "Hacac [acetylacetone (enol)]", "note": "Ru(EtCp)₂ → C₁₄H₁₇Ru* + H*, by C–H scission.", "r²SCAN+rVV10": -1.03, "rev-vdW-DF2": -0.7, "optB88-vdW": -0.75}, {"member": "Si(nPr)(OMe)₃ [trimethoxy(propyl)silane]", "note": "Ru(EtCp)₂ → C₁₄H₁₇Ru* + H*, by C–H scission.", "r²SCAN+rVV10": -1.53, "rev-vdW-DF2": -1.24, "optB88-vdW": -1.26}, {"member": "SiMe₂(NMe₂)₂ [bis(dimethylamino)dimethylsilane]", "note": "Ru(EtCp)₂ → C₁₄H₁₇Ru* + H*, by C–H scission.", "r²SCAN+rVV10": -2.71, "rev-vdW-DF2": -2.23, "optB88-vdW": -2.09}, {"member": "butanal", "note": "Ru(EtCp)₂ → C₁₄H₁₇Ru* + H*, by C–H scission.", "r²SCAN+rVV10": -0.31, "rev-vdW-DF2": -0.02, "optB88-vdW": -0.19}, {"member": "hexyne [3-hexyne]", "note": "Ru(EtCp)₂ → C₁₄H₁₇Ru* + H*, by C–H scission.", "r²SCAN+rVV10": 0.2, "rev-vdW-DF2": 0.35, "optB88-vdW": 0.13}, {"member": "pyridine", "note": "Ru(EtCp)₂ → C₁₄H₁₇Ru* + H*, by C–H scission.", "r²SCAN+rVV10": 0.38, "rev-vdW-DF2": 0.57, "optB88-vdW": 0.47}]}]}